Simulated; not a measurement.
{"property": "local vibrational modes of a defect", "host": "polar orthorhombic HfO₂", "formula": "HfO2", "defect": "an interstitial H paired with an interstitial H", "symbol": "H_i–H_i", "charge": "0", "space_group_of_the_host": "Pca2_1", "series": ["Local modes of an interstitial H paired with another defect, in polar orthorhombic HfO₂", "Local modes of H_i–H_i in polar orthorhombic HfO₂, by charge", "Local modes of H_i–H_i(0) across hosts"], "method": "Every value is calculated by DFT, and not measured, in the plane-wave PAW program VASP 6.6.1, and is in the meta-GGA r²SCAN unless it's under another method's name. The cell has 96 sites, on the lattice of r²SCAN in our DFT code, with one mean-value k-point, a cutoff of 500 eV and the PAW files H_GW, Hf_sv_GW and O_GW_new. Each run began with a rough one in PBEsol. The form and spin that it starts from were the lowest at this charge in HSE06, in a search of many sites, shapes and spins in our DFT code, on an earlier build, in which this charge is stable for some Fermi levels. That leaves out states whose carrier spreads into the host's bands. Such a search misses a lower form in about 4% of cases. r²SCAN relaxed that start, and moved each light atom (H#2 and H#1) by ±0.02 Å along three axes. The other force constants began as the perfect supercell's in r²SCAN, with guessed springs for new bonds. Those that a local mode needs were then calculated, by further moves along it, until at least 95% of it lay along calculated moves. That analysis is by our own code. To compare methods, the screened hybrid HSE06 and the GGAs PBEsol and RPBE were each set to relax the defect in that cell, and to move it there along the highest of those modes, up to three (only the highest of a degenerate set), allowing for a small change in their shape. All keep that one lattice. Each method's own would change its values. A stretch's anharmonic levels solve Schrödinger's equation on r²SCAN's curve along that mode alone. That leaves out its coupling to bends, rotation and the neighbours' own motion, which matters most for H between two atoms or in a strong hydrogen bond. There is no dispersion term, spin–orbit coupling, temperature or zero-point expansion of the lattice.", "lab_check": "For modes of H, r²SCAN passed a check against 43 measured lines, mostly stretches, in Si, Ge, III–V and II–VI compounds and oxides. Taking the anharmonic fundamental where one is given, it was 3.3% off on average and 12% at worst, and its changes between defects in one host were 15% off, with the right sign in all 61 that were over 3%. Ten of those stretches have only a harmonic value, which was 5% too high on average. With the same anharmonic shifts, HSE06 was about 4% off (mostly too high), PBEsol 6% (mostly too low) and RPBE 3%. Over both H and heavier atoms, 45 isotope shifts were 4.6% off. Most of the measured lines were read in abstracts, reviews and tables, and no mode in a gap of the host's bands was among them.", "known_error": "In 95 defects in oxides, nitrides and other crystals with wide gaps, a cell of about twice this size changed local modes by 0.5% on average and 2.6% at most, but for one that relaxed otherwise. A 2×2×2 k-mesh changed those of about 120 defects by 0.2% on average and 3% at most. Harder PAW files at 950 eV changed 115 defects' modes by 0.5% on average and 7% at most. Moving every atom changed three defects' by at most 0.2%. A mode near a band's edge can count as local in one cell and not in another, and one can be missed if it's weakly localised, above all in a gap, or if it lies mostly on a displaced neighbour. Under 1,000 cm⁻¹ HSE06's values, which come from its forces, are now and then rough. ", "definitions": "A local mode here lies outside the perfect crystal's phonon bands (over 1% above their top, or in a gap and 2.5% clear of them), and has at least 30% of its kinetic energy on the light atoms and their neighbours. The defect's other atoms may have modes of their own, which are given apart, and only where they were calculated and lie over 2% above the bands. The point group is that of the atoms within about 3 Å of the defect, to 0.05 Å. Modes that it makes degenerate are given as one, at their mean, since the cell's shape and its k-points can split them, and can lower the point group too. Wavenumbers are harmonic unless they're called anharmonic, and are for each element's commonest isotope. Whether a mode shows in infrared absorption or Raman scattering isn't calculated. A light atom's force constants and own wavenumbers are with every other atom held, along its three principal axes, and aren't lines of a spectrum. Its quartiles are those of the wavenumbers among which its kinetic energy along that axis is shared once all atoms move. Inside the host's bands these are rough, since they rest mostly on the perfect crystal's force constants, and are no sharp lines. A small v is a vacancy.", "structure_in_r²SCAN": {"shape": "One H lies between the sites, with 1 H at 0.74 Å and 1 O at 1.64 Å. One H lies between the sites, with 1 H at 0.74 Å, 1 O at 1.72 Å and 1 Hf at 2.05 Å. Those two atoms are 0.74 Å apart.", "point_group": "C1", "atoms_Å": {"H#1": "0.000 0.000 0.000", "H#2": "0.566 -0.379 0.296", "Hf#3": "-0.001 -0.373 2.270", "Hf#4": "-2.325 -0.371 -0.276", "Hf#5": "0.333 2.379 -0.283", "Hf#6": "0.353 -2.727 -0.248", "Hf#7": "3.001 -0.379 -0.266"}, "largest_force_left_eV/Å": 0.008}, "electrons_in_r²SCAN": {"net_spin_μB": 0, "least_gap_within_one_spin_at_the_k_point_eV": 4.82, "energies_of_other_net_spins_above_it_unrelaxed_eV": {"2 μB": 4.9}}, "top_of_the_host's_phonon_bands_in_r²SCAN": "786 cm⁻¹, from the force constants of a perfect cell of 144 sites. Those lack the long-range field of the longest longitudinal optical waves, which may lie higher, or in a gap. Without that field a gap among the optical bands can also close, and a mode in it then isn't listed.", "local_modes": [{"r²SCAN_wavenumber_cm⁻¹": 4200, "degeneracy": 1, "lies": "434% above the host's phonon bands", "motion": "It mainly stretches H#1–H#2.", "shares_of_its_kinetic_energy": {"H#2": 0.52, "H#1": 0.48}, "moves_for_a_longest_of_1": {"H#1": "-0.75 0.49 -0.37", "H#2": "0.77 -0.51 0.39"}, "changes_of_bonds_with_those_moves": {"H#1–H#2": 1.97, "H#2–Hf#3": -0.16, "H#2–Hf#6": -0.34, "H#2–Hf#7": -0.66, "H#1–Hf#3": 0.45, "H#1–Hf#4": -0.7, "H#1–Hf#5": -0.42}, "isotopes_in_r²SCAN": [{"change": "D in place of H at H#2 and H#1", "wavenumber_cm⁻¹": 2971, "shift_cm⁻¹": -1228.7, "ratio_of_H's_to_D's": 1.414}], "anharmonic_in_r²SCAN": {"fundamental_cm⁻¹": 3961, "change_from_the_harmonic_%": -5.7, "first_overtone_cm⁻¹": 7683, "fundamental_with_D_cm⁻¹": 2853, "ratio_of_H's_to_D's": 1.389, "change_in_H#1–H#2_in_Å_and_energy_in_eV": ["-0.321 4.285", "-0.161 0.632", "0.000 0.000", "0.161 0.304", "0.321 0.909", "0.482 1.573", "0.642 2.213"], "notes": ["Of the terms that are left out, the neighbours' giving way to its mean pull would by itself lower it by roughly 1%."]}, "by_method_cm⁻¹": {"r²SCAN": 4200, "HSE06": 4261, "PBEsol": 3896, "RPBE": 4132, "r²SCAN on a shifted 2×2×2 k-mesh": 4234}, "methods'_range_as_%_of_their_mean": 8.8}, {"r²SCAN_wavenumber_cm⁻¹": 1223, "degeneracy": 1, "lies": "56% above the host's phonon bands", "motion": "The H₂ molecule both rattles and turns, and its turning is far from harmonic.", "shares_of_its_kinetic_energy": {"H#2": 0.81, "H#1": 0.15}, "moves_for_a_longest_of_1": {"H#1": "-0.31 0.24 -0.18", "H#2": "0.10 0.23 -0.97"}, "changes_of_bonds_with_those_moves": {"H#2–Hf#3": 0.96, "H#2–Hf#7": -0.31, "H#1–Hf#3": 0.22, "H#1–Hf#4": -0.29, "H#1–Hf#5": -0.22}, "isotopes_in_r²SCAN": [{"change": "D in place of H at H#2 and H#1", "wavenumber_cm⁻¹": 882, "shift_cm⁻¹": -341.7, "ratio_of_H's_to_D's": 1.388}], "by_method_cm⁻¹": {"r²SCAN": 1223, "HSE06": 1211, "PBEsol": 1210, "RPBE": 1211, "r²SCAN on a shifted 2×2×2 k-mesh": 1222}, "methods'_range_as_%_of_their_mean": 1.1}, {"r²SCAN_wavenumber_cm⁻¹": 974, "degeneracy": 1, "lies": "24% above the host's phonon bands", "motion": "The H₂ molecule mainly rattles as a whole.", "shares_of_its_kinetic_energy": {"H#1": 0.5, "H#2": 0.41}, "moves_for_a_longest_of_1": {"H#1": "0.97 0.21 0.11", "H#2": "0.77 -0.38 -0.31"}, "changes_of_bonds_with_those_moves": {"H#2–Hf#3": 0.51, "H#2–Hf#6": -0.37, "H#2–Hf#7": -0.82, "H#1–Hf#4": 1.0, "H#1–Hf#5": -0.33}, "isotopes_in_r²SCAN": [{"change": "D in place of H at H#2 and H#1", "no_value": "It then mixes with other modes, or no longer counts as local."}], "by_method_cm⁻¹": {"r²SCAN": 974, "HSE06": 979, "PBEsol": 963, "RPBE": 965, "r²SCAN on a shifted 2×2×2 k-mesh": 976}, "methods'_range_as_%_of_their_mean": 1.6}, {"r²SCAN_wavenumber_cm⁻¹": 959, "degeneracy": 1, "lies": "22% above the host's phonon bands", "motion": "The H₂ molecule mainly rattles as a whole.", "shares_of_its_kinetic_energy": {"H#1": 0.66, "H#2": 0.24}, "moves_for_a_longest_of_1": {"H#1": "-0.24 -0.97 -0.03", "H#2": "0.18 -0.51 -0.27"}, "changes_of_bonds_with_those_moves": {"H#2–Hf#3": 0.31, "H#2–Hf#6": -0.54, "H#2–Hf#7": -0.23, "H#1–Hf#3": -0.13, "H#1–Hf#4": -0.39, "H#1–Hf#5": 0.99}, "isotopes_in_r²SCAN": [{"change": "D in place of H at H#2 and H#1", "no_value": "It then mixes with other modes, or no longer counts as local."}]}], "light_atoms_in_r²SCAN": [{"atom": "H#2", "neighbours_Å": {"H#1": 0.743, "Hf#3": 2.053, "Hf#6": 2.42, "Hf#7": 2.499}, "principal_axes": [{"axis": "-0.75 0.52 -0.41", "force_constant_eV/Å²": 35.5, "own_wavenumber_cm⁻¹": 3095}, {"axis": "-0.44 0.06 0.89", "force_constant_eV/Å²": 4.73, "own_wavenumber_cm⁻¹": 1130}, {"axis": "0.48 0.86 0.19", "force_constant_eV/Å²": 1.7, "own_wavenumber_cm⁻¹": 678}], "harmonic_zero_point_energy_saved_by_D_meV": 78}, {"atom": "H#1", "neighbours_Å": {"H#2": 0.743, "Hf#3": 2.3, "Hf#4": 2.37, "Hf#5": 2.419}, "principal_axes": [{"axis": "-0.77 0.51 -0.38", "force_constant_eV/Å²": 33.7, "own_wavenumber_cm⁻¹": 3015}, {"axis": "0.53 0.85 0.04", "force_constant_eV/Å²": 3.16, "own_wavenumber_cm⁻¹": 924}, {"axis": "-0.34 0.17 0.92", "force_constant_eV/Å²": 1.29, "own_wavenumber_cm⁻¹": 591}], "harmonic_zero_point_energy_saved_by_D_meV": 72}], "bonds_by_method_Å": {"H#1–H#2": {"r²SCAN": 0.743, "HSE06": 0.744, "PBEsol": 0.774, "RPBE": 0.749, "r²SCAN on a shifted 2×2×2 k-mesh": 0.743}}, "host_crystal": {"primitive_cell_Å": ["0.0000 5.0301 0.0000", "0.0000 0.0000 5.0588", "5.2461 0.0000 0.0000"], "supercell_matrices": {"96 sites": [[0, 0, 2], [1, 2, 0], [-2, 0, 1]]}}, "run_times": ["r²SCAN relaxation, force constants and local modes, in VASP, in the small cell (98 atoms): 1,909 s on 32 vCPUs (AMD EPYC).", "HSE06 relaxation and displacements, in VASP, in the small cell (98 atoms): 4,388 s on 32 vCPUs (Intel Xeon).", "PBEsol relaxation and displacements, in VASP, in the small cell (98 atoms): 1,071 s on 16 vCPUs (AMD EPYC).", "RPBE relaxation and displacements, in VASP, in the small cell (98 atoms): 1,289 s on 16 vCPUs (AMD EPYC).", "r²SCAN relaxation and displacements, in VASP, in the small cell, on a 2×2×2 k-mesh (98 atoms): 2,012 s on 32 vCPUs (AMD EPYC).", "r²SCAN single point at another spin, in VASP, in the small cell (98 atoms): 194 s on 32 vCPUs (AMD EPYC)."]}